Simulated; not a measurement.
{"material": "amorphous Ge₂₉Si₉Te₆₂", "family": "chalcogenide glasses", "design": {"Ge": 29, "As": 0, "Sb": 0, "Si": 9, "Ga": 0, "chalcogens": {"Te": 100}}, "nominal_atomic_percent": {"Ge": 29, "Si": 9, "Te": 62.0}, "method": "One small cell of this glass, which a learned potential quenched from the melt. r²SCAN-D3 in the DFT code relaxed the atoms without spin, in a cell whose volume the potential had set, and HSE06 was run on the result. A gap lies between a cell's highest filled and lowest empty levels at Γ. The gap without tail states leaves about four orbitals per hundred atoms out of each band. The formation energy is from the elements' crystals, with no correction. The quench is many orders of magnitude faster than any real melt's, and the glass has no hydrogen or pores, so a deposited film may be denser or lighter. This composition may crystallise or unmix when it is really melted. In tests r²SCAN-D3 lowered the potential's resting cells by 20 to 75 meV/atom, so the potential's structures are approximate.", "check_against_measurements": "None of these values has been checked against measurements.", "atoms_in_the_cell": {"Ge": 23, "Si": 7, "Te": 49}, "shows_crystalline_order": false, "formation_energy_ev_per_atom": 0.037, "r2scan_gap_ev": 0.416, "r2scan_gap_without_tail_states_ev": 0.997, "hse06_gap_ev": 0.597, "hse06_gap_without_tail_states_ev": 1.327, "relaxation": {"converged": true, "steps": 12, "energy_change_ev": -1.995, "largest_force_left_ev_per_angstrom": 0.045}, "structure_from_the_learned_potential": {"cubic_cell_side_angstrom": 13.899, "positions_angstrom": {"Ge": [[1.922, 0.062, 6.219], [6.686, 4.641, 9.747], [9.233, 13.087, 0.833], [6.684, 9.917, 0.442], [12.833, 5.318, 8.138], [5.446, 9.134, 4.46], [0.956, 11.65, 6.554], [3.761, 2.821, 9.073], [0.19, 2.767, 2.542], [1.895, 7.902, 6.631], [2.963, 5.044, 1.23], [3.801, 1.956, 3.39], [8.061, 11.627, 11.156], [4.993, 12.493, 3.723], [13.5, 6.474, 0.758], [12.578, 2.816, 13.389], [7.557, 12.337, 3.778], [3.838, 7.428, 10.559], [1.075, 11.878, 11.218], [7.859, 8.889, 5.371], [5.921, 4.761, 13.128], [4.723, 11.411, 11.516], [7.116, 2.8, 1.863]], "Si": [[13.121, 9.834, 13.235], [11.403, 11.353, 12.884], [11.236, 13.307, 11.575], [10.043, 5.505, 5.659], [0.22, 6.156, 12.34], [9.55, 6.357, 7.785], [12.51, 2.388, 5.856]], "Te": [[4.79, 1.937, 0.951], [1.707, 7.289, 1.96], [8.73, 3.388, 5.362], [3.636, 9.275, 12.546], [3.228, 13.461, 11.056], [6.224, 10.777, 9.51], [4.536, 10.229, 2.161], [10.362, 1.695, 6.945], [0.904, 10.611, 4.128], [6.495, 12.514, 13.218], [1.115, 11.331, 0.038], [9.585, 13.162, 9.69], [11.813, 12.464, 1.256], [12.664, 4.412, 11.282], [8.421, 4.102, 0.023], [13.685, 8.399, 11.225], [2.634, 5.408, 12.131], [11.967, 8.508, 1.174], [6.452, 4.719, 3.576], [8.541, 11.505, 6.152], [0.519, 1.978, 7.432], [10.29, 1.381, 12.932], [5.366, 6.39, 1.545], [8.669, 10.518, 2.233], [0.972, 1.772, 0.257], [2.332, 13.663, 3.474], [9.547, 9.747, 12.216], [12.396, 11.893, 7.377], [12.086, 4.396, 1.657], [11.108, 11.425, 4.99], [8.641, 0.75, 2.948], [5.784, 2.5, 10.925], [2.148, 3.923, 3.992], [13.714, 8.236, 5.06], [12.687, 0.932, 3.823], [9.617, 7.39, 4.052], [5.166, 4.624, 7.663], [4.732, 11.138, 5.986], [7.481, 7.77, 7.725], [12.558, 4.93, 5.307], [11.564, 7.712, 8.311], [4.25, 0.462, 7.531], [6.45, 6.783, 11.31], [9.275, 4.489, 9.455], [2.164, 9.997, 8.223], [1.555, 5.874, 8.229], [13.463, 0.198, 10.815], [3.935, 7.119, 5.145], [5.66, 1.357, 5.217]]}}, "structure_relaxed_by_dft": {"cubic_cell_side_angstrom": 13.899, "positions_angstrom": {"Ge": [[1.987, 0.176, 6.47], [6.681, 4.541, 9.863], [9.129, 12.931, 0.72], [6.356, 9.735, 0.364], [12.678, 5.495, 8.143], [5.266, 9.207, 4.331], [0.856, 11.865, 6.717], [3.684, 2.765, 9.492], [0.47, 2.831, 2.447], [1.683, 8.127, 6.606], [3.065, 5.234, 1.228], [4.098, 2.386, 3.922], [8.026, 11.424, 11.202], [5.039, 12.833, 3.927], [13.692, 6.519, 0.632], [12.689, 2.873, 13.341], [7.544, 12.299, 3.791], [4.053, 7.372, 10.453], [1.093, 11.601, 11.245], [7.778, 8.771, 5.055], [5.682, 4.392, 13.337], [4.621, 11.261, 11.34], [7.117, 2.523, 2.022]], "Si": [[13.23, 9.808, 13.241], [11.466, 11.3, 12.808], [11.335, 13.237, 11.436], [9.971, 5.505, 5.608], [0.298, 6.163, 12.176], [9.466, 6.422, 7.709], [12.623, 2.441, 5.761]], "Te": [[4.764, 1.613, 1.38], [1.876, 7.604, 1.627], [8.863, 3.257, 5.39], [3.448, 9.212, 12.359], [3.108, 13.337, 10.894], [6.309, 10.475, 9.527], [4.308, 10.231, 2.082], [10.58, 1.766, 7.02], [0.869, 10.943, 4.246], [6.329, 12.286, 13.108], [1.078, 11.443, 0.14], [9.311, 13.223, 9.884], [11.71, 12.376, 1.181], [12.609, 4.435, 11.245], [8.238, 3.801, 0.105], [13.725, 8.422, 11.174], [2.693, 5.415, 11.822], [11.994, 8.425, 1.044], [6.304, 4.466, 3.777], [8.702, 11.261, 6.078], [0.784, 2.359, 7.252], [10.583, 1.387, 12.726], [5.549, 6.312, 1.849], [8.449, 10.49, 2.024], [1.112, 1.845, 0.092], [2.399, 0.076, 3.893], [9.591, 9.684, 12.268], [12.285, 12.32, 7.462], [12.316, 4.442, 1.665], [11.237, 11.622, 4.892], [8.934, 0.669, 2.908], [5.933, 2.32, 10.998], [2.082, 4.397, 3.795], [13.492, 8.672, 5.166], [12.764, 1.087, 3.671], [9.556, 7.219, 3.83], [4.921, 4.648, 8.003], [4.91, 11.162, 5.995], [7.236, 7.499, 7.33], [12.496, 5.015, 5.301], [11.429, 7.87, 8.176], [4.297, 0.39, 7.803], [6.422, 6.512, 11.627], [9.22, 4.499, 9.339], [2.007, 10.146, 8.278], [1.394, 6.072, 8.15], [13.487, 13.745, 10.28], [3.837, 7.267, 5.344], [6.075, 0.886, 5.682]]}}, "run_times": ["a learned potential's quench at 0.5 K/ps in LAMMPS, 4 melts to a run, 4 runs (400 atoms): 5,611 to 7,897 s each on 4 vCPUs (AMD EPYC).", "a learned potential's quench of 6 small cells in LAMMPS (79 atoms): 275 s on 4 vCPUs (AMD EPYC).", "r²SCAN-D3 relaxation, 6 runs (79 atoms): 89 to 271 s each on 16 vCPUs (AMD EPYC).", "r²SCAN-D3 single point, 6 runs (79 atoms): 9 to 18 s each on 16 vCPUs (AMD EPYC).", "HSE06 single point, 6 runs (79 atoms): 29 to 42 s each on 16 vCPUs (AMD EPYC)."]}